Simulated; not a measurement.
{"series": "Paramagnetic pairs with S on a site of O in wurtzite ZnO, at the charge 0", "what_changes": "its partner (a small v is a vacancy)", "about": "These values are gathered from the members' own records, and the series may have further members that aren't given here. A pair of members is compared in the methods that have both. The methods disagree on it if two put it in opposite orders, each by more than any stated margin, and it's otherwise too close to tell if one is within that margin. Signs are counted likewise. A percentage is null where the mean size is within the margin. Agreement between methods doesn't show that they're right.", "quantities": [{"quantity": "the principal hyperfine coupling of ¹⁷O, for the shell and along the axis where it's largest in HSE06, in MHz", "methods_and_checks": ["These are calculated by DFT in VASP, in HSE06, a dielectric-dependent PBE0, r²SCAN and PBEsol, all at HSE06's static structure, with no spin–orbit coupling. Even in the hybrids, a small isotropic part can be off by tens of per cent or more for that reason, as each record's tests on radicals show. Each cell has one k-point. For the same spin density a coupling goes as 1/S. Against measured couplings, HSE06's median error in size was 7% for nuclei other than transition-metal guests' own, which passed our check, and 39% for those, which missed it: d³ and d⁵ ions were too small, and the d⁷ and d⁸ ions of Co, Ni and Cu too large."], "members": [{"member": "Ag_Zn, S = 1/2", "HSE06": -41.9, "DD-PBE0": -41.4, "r²SCAN": -44.7, "PBEsol": -35.7}, {"member": "Cu_Zn, S = 1/2", "note": "the PAW file's error in its metal's a is large", "HSE06": -46.6, "DD-PBE0": -47.0, "r²SCAN": -55.6, "PBEsol": -45.7}, {"member": "Li_Zn, S = 1/2", "note": "never the lowest charge", "HSE06": -33.7, "DD-PBE0": -33.7, "r²SCAN": -32.7}, {"member": "N_O, S = 1/2", "HSE06": -19.3, "DD-PBE0": -19.1, "r²SCAN": -21.0, "PBEsol": -18.8}, {"member": "Na_Zn, S = 1/2", "note": "never the lowest charge", "HSE06": -25.8, "DD-PBE0": -25.5, "r²SCAN": -23.9}]}, {"quantity": "the principal hyperfine coupling of ⁶⁷Zn, for the shell and along the axis where it's largest in HSE06, in MHz", "methods_and_checks": ["These are calculated by DFT in VASP, in HSE06, a dielectric-dependent PBE0, r²SCAN and PBEsol, all at HSE06's static structure, with no spin–orbit coupling. Even in the hybrids, a small isotropic part can be off by tens of per cent or more for that reason, as each record's tests on radicals show. Each cell has one k-point. For the same spin density a coupling goes as 1/S. Against measured couplings, HSE06's median error in size was 7% for nuclei other than transition-metal guests' own, which passed our check, and 39% for those, which missed it: d³ and d⁵ ions were too small, and the d⁷ and d⁸ ions of Co, Ni and Cu too large."], "members": [{"member": "Ag_Zn, S = 1/2", "HSE06": -5.4, "DD-PBE0": -5.33, "r²SCAN": -7.08, "PBEsol": -3.93}, {"member": "Cu_Zn, S = 1/2", "note": "the PAW file's error in its metal's a is large", "HSE06": -2.68, "DD-PBE0": -2.7, "r²SCAN": -4.09, "PBEsol": -2.3}, {"member": "Li_Zn, S = 1/2", "note": "never the lowest charge", "HSE06": -17.3, "DD-PBE0": -17.3, "r²SCAN": -15.6, "PBEsol": -10.3}, {"member": "N_O, S = 1/2", "note": "The a of Zn is rough here, as it leaves out the core's polarisation. VASP's term for that is 15% of it in PBEsol.", "HSE06": -27.8, "DD-PBE0": -28.1, "r²SCAN": -31.3, "PBEsol": -24.0}, {"member": "Na_Zn, S = 1/2", "note": "never the lowest charge", "HSE06": -15.3, "DD-PBE0": -15.2, "r²SCAN": -13.6}]}]}